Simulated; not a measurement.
{"series": "A film of wurtzite Al₀.₆₇Sc₀.₃₃N (0001), 8 cation planes thick, at the polar bulk's lattice, between two like electrodes, polarised upwards, with one added N atom in the top electrode", "what_changes": "both electrodes", "about": "These values are gathered from the members' own records, and the series may have further members that aren't given here. A pair of members is compared in the methods that have both. The methods disagree on it if two put it in opposite orders, each by more than any stated margin, and it's otherwise too close to tell if one is within that margin. Signs are counted likewise. A percentage is null where the mean size is within the margin. Agreement between methods doesn't show that they're right.", "quantities": [{"quantity": "the energy to make the defect, in eV, against half of N₂", "methods_and_checks": ["Each is a shorted, periodic stack at 0 K, relaxed in r²SCAN+rVV10 in VASP from one domain, with interfaces that the learned potential PET-MAD proposed. The other methods are single points on that structure. The electrodes are strained onto the film, by amounts and in cells that can differ between members. An alloy is one ordered arrangement. A stack with an electrode of pure Fe, Co or Ni has collinear spin, and any other has no spin, even if it's magnetic. A defect can trade electrons with the electrodes, and a charged one is then a sheet of charge, which can cost more than a dilute one would. These energies have no measured values to be checked against. Faces of nearly the same energy can have very different barriers, and the search can miss a lower one. Between HfO₂, Hf₀.₅Zr₀.₅O₂ and ZrO₂ on one electrode, beyond the usual shift between those films, 30% of the barriers differed by over 0.25 eV (14% of their mean), and the worst by 2.5 eV, which can reverse the change on switching. So such a difference may come from the face that was found, and not from the film or electrode."], "members": [{"member": "Pt(111)", "note": "There is one in 55 Å², and the atom is 21.3 Å above the bottom cation plane. Its cell has 55 Å², with an electrode strained by up to 2%.", "r²SCAN+rVV10": 0.69, "PBEsol": 0.65, "LDA": 0.21, "RPBE": 1.54}, {"member": "Ti-ended TiN(111)", "note": "There is one in 55 Å², and the atom is 23.2 Å above the bottom cation plane. Its cell has 55 Å², with an electrode strained by up to 6%.", "r²SCAN+rVV10": 5.12, "PBEsol": 5.09, "LDA": 4.87, "RPBE": 5.34}], "agreement": {"margin": 0.05, "all methods": {"on_each_member's_sign": {"agree": 2, "disagree": 0}, "on_each_pair's_order": {"agree": 1, "disagree": 0}}, "PBEsol against r²SCAN+rVV10": {"on_each_member's_sign": {"agree": 2, "disagree": 0}, "on_each_pair's_order": {"agree": 1, "disagree": 0}, "mean_difference": -0.035, "mean_absolute_difference_as_percent_of_the_mean_size": 1.2, "mean_absolute_difference_in_changes_between_members_as_percent_of_their_mean_size": 0.2}, "LDA against r²SCAN+rVV10": {"on_each_member's_sign": {"agree": 2, "disagree": 0}, "on_each_pair's_order": {"agree": 1, "disagree": 0}, "mean_difference": -0.365, "mean_absolute_difference_as_percent_of_the_mean_size": 12.6, "mean_absolute_difference_in_changes_between_members_as_percent_of_their_mean_size": 5.2}, "RPBE against r²SCAN+rVV10": {"on_each_member's_sign": {"agree": 2, "disagree": 0}, "on_each_pair's_order": {"agree": 1, "disagree": 0}, "mean_difference": 0.535, "mean_absolute_difference_as_percent_of_the_mean_size": 18.4, "mean_absolute_difference_in_changes_between_members_as_percent_of_their_mean_size": 14.2}}}]}